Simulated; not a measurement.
{"property": "ideal shear strength", "host": "LiTaO3", "host_structure": "LiNbO3-type", "load": "shear on (0 1 -1 2) along [0 -1 1 1]", "series": ["Ideal strengths of LiNbO3-type LiTaO3", "The ideal strength of LiNbO3-type crystals in shear on (0 1 -1 2) along [0 -1 1 1]"], "definition": "The crystal's (0 1 -1 2) planes, whose normal is z, are sheared evenly towards [0 -1 1 1], which is x, with its atoms and the other five stresses relaxed. The ideal strength is the first peak of the true stress against the engineering strain, along a path that keeps the cell's periodicity and the symmetry that the load leaves. It is an upper bound for a crystal with no defects, and real ones usually fail far below it.", "method": "r²SCAN, PBEsol and RPBE each relaxed the crystal and followed its own path, in VASP 6.6.1 (a patched build), in a cell of 10 atoms with 200 k-points and Gaussian smearing of 0.07 eV. All values are from plane waves to 600 eV and the PAW datasets Li_sv_GW, Ta_sv_GW and O_GW_new. Stresses were corrected for the basis's Pulay stress. An optimiser of ours relaxed whatever the load's symmetry leaves free, until what was left should change the stress by about 1% or 0.02 GPa, though a point, even the peak, can be some 6% high where the crystal is about to give way. The highest point was then nudged, within that symmetry, and relaxed again more tightly. A fall of under 2% or 0.03 GPa isn't counted as a peak. The peak is the highest calculated point, so its strain can be off by half a step, and its stress can be about 2% low. HSE06 is a single point at r²SCAN's peak, on 27 k-points. Its stress is the slope of its energy along that path, with r²SCAN's change to the finer mesh added, so it only estimates its own peak. The runs had no spin. r²SCAN's path was tested near its highest stress, and further back if it was unstable there. The test took the phonons by finite displacements (Phonopy), at the 2 wavevectors of a supercell of 20 atoms with 30 k-points, and long waves in every direction from the elastic constants under that stress. It misses instabilities at other wavevectors, and any that has healed by that strain. Wavevectors are in the conventional cell's reciprocal vectors. Gaps are those on the k-mesh. There is no spin–orbit coupling, zero-point motion or temperature.", "known_errors": "On the cases calculated so far, the main method missed its check against published measurements, most of them taken from abstracts or at second hand: a crystal's lowest limit in shear differed from the stress at an indenter's first pop-in by 38% (1.9 GPa) at the median of 22 crystals, and was the higher in 12, and the order was right in 83% of the pairs whose measurements differ by over 30%. In a sample of cases, a finer k-mesh with less smearing moved most peaks by under 1%, but several metals' by up to 7%. Where a curve pauses, the mesh can also decide whether that pause counts as the first peak, and so change the value severalfold. Single points in a second code, our DFT code, on the same structures gave most peak stresses within 2%, and all over 1 GPa within 6%. Where PBEsol's peak was estimated in the same way as HSE06's, as a test, it missed that functional's own by 1% at the median, but by over 10% in a few cases.", "peak_stress_GPa": {"r2SCAN": 13.9, "PBEsol": 13.3, "RPBE": 8.42, "HSE06": 13.1}, "agreement": "The methods span 5.48 GPa, or 45% of their mean size.", "strain_at_the_peak_percent": {"r2SCAN": 17.5, "PBEsol": 17.5, "RPBE": 12.9}, "how_the_path_ends": {"r2SCAN, PBEsol and RPBE": "The stress passes through a smooth peak."}, "earlier_instability": "In r²SCAN no tested phonon or long wave is clearly unstable at a strain of 17.5%, where the stress is 100% of its highest.", "peak_stress_over_modulus_under_this_load_r2SCAN": 0.159, "unstrained_crystal": {"space_group": "R3c (161)", "conventional_cell_to_which_the_indices_refer": {"r2SCAN": {"a_ang": 5.136, "c_ang": 13.798, "gamma": 120.0}, "PBEsol": {"a_ang": 5.143, "c_ang": 13.776, "gamma": 120.0}, "RPBE": {"a_ang": 5.247, "c_ang": 14.043, "gamma": 120.0}}, "modulus_under_this_load_from_the_elastic_constants_r2SCAN_GPa": 87, "the_same_from_a_parabola_through_the_path's_first_three_points_r2SCAN_GPa": 90, "structure_r2SCAN": {"cell_ang": [[3.062, 2.568, 3.738], [3.062, -2.568, 3.738], [5.472, 0.0, 0.0]], "atoms_ang": ["Li 3.240 0.000 2.089", "Li 9.038 0.000 5.827", "Ta -0.048 0.000 -0.031", "Ta 5.750 0.000 3.707", "O 5.400 -0.642 1.773", "O 4.535 1.565 3.116", "O 3.932 -0.922 4.051", "O 6.668 -1.646 4.051", "O 5.726 0.642 5.511", "O 7.271 1.003 3.116"]}}, "path_r2SCAN": {"columns": ["strain_percent", "stress_GPa", "energy_meV_per_atom", "volume_change_percent", "strain_along_z_percent", "the_Ta–O_bond_that_stretches_most_ang", "gap_eV"], "rows": ["0.0 | 0.0 | 0.0 | 0.0 | 0.0 | 2.068 | 4.34", "1.4 | 1.26 | 0.6 | -0.1 | 0.0 | 2.073 | 4.32", "3.5 | 3.14 | 3.7 | -0.2 | -0.1 | 2.084 | 4.3", "7.0 | 6.35 | 14.7 | -0.5 | 0.0 | 2.108 | 4.24", "10.5 | 9.54 | 33.0 | -0.5 | 0.2 | 2.152 | 4.18", "14.0 | 12.4 | 58.4 | -0.3 | 1.0 | 2.221 | 4.15", "17.5 | 13.9 | 89.2 | 0.8 | 2.9 | 2.348 | 4.17", "19.2 | 13.5 | 105.1 | 2.2 | 4.8 | 2.456 | 4.19", "21.0 | 9.63 | 119.0 | 7.0 | 10.8 | 2.706 | 4.18"]}, "tests_of_stability_r2SCAN": {"columns": ["strain_percent", "lowest_phonon", "stiffness_of_the_softest_long_wave_GPa"], "rows": ["17.5 | 2.90 THz at q = (0, 0.5, -0.5) | 3.1"]}, "path_PBEsol_strain_percent_and_stress_GPa": "0.0 0.0; 1.4 1.15; 3.5 2.9; 7.0 5.9; 10.5 8.87; 14.0 11.6; 17.5 13.3; 19.2 13.1; 21.0 8.92", "path_RPBE_strain_percent_and_stress_GPa": "0.0 0.0; 1.4 1.07; 3.5 2.67; 7.0 5.29; 10.5 7.56; 12.2 8.3; 12.9 8.42; 14.0 8.17", "at_the_highest_stress_r2SCAN": {"space_group": "Cc (9)", "stresses_xx_yy_zz_yz_xz_xy_GPa_tension_positive": [0.01, 0.03, 0.02, 0.0, 13.9, 0.0], "bonds_in_the_cell_with_their_lengths_unstrained_and_here_ang": ["2 Ta–O: 2.07 to 2.35", "2 Li–O: 2.03 to 2.18", "2 Li–O: 2.28 to 2.33", "2 Li–O: 2.03 to 2.06", "2 Ta–O: 1.92 to 1.93", "2 Ta–O: 2.07 to 2.08", "2 Ta–O: 1.92 to 1.90", "2 more sets", "2 Ta–O: 1.92 to 1.85", "2 Li–O: 2.03 to 1.89", "2 Li–O: 2.28 to 2.07"], "structure": {"cell_ang": [[3.672, 2.553, 3.846], [3.672, -2.553, 3.846], [5.392, 0.0, 0.0]], "atoms_ang": ["Li 3.649 -0.054 2.244", "Li 10.017 0.054 6.090", "Ta -0.067 -0.032 0.029", "Ta 6.300 0.032 3.875", "O 5.570 -0.652 1.751", "O 5.076 1.551 3.154", "O 4.506 -0.904 4.137", "O 7.202 -1.649 4.137", "O 6.545 0.652 5.597", "O 7.772 1.002 3.154"]}}, "gaps_there_on_HSE06's_mesh_eV": {"HSE06": 5.22, "r2SCAN": 4.17}, "run_times": ["r²SCAN relaxation of the crystal, in VASP (10 atoms): 512 s on 32 vCPUs (AMD EPYC).", "r²SCAN relaxations along the path, in VASP, 2 runs (10 atoms): 582 to 1,675 s each on 32 vCPUs (AMD EPYC).", "HSE06 single point at the peak, in VASP (10 atoms): 659 s on 32 vCPUs (AMD EPYC).", "r²SCAN single point at the peak, in VASP (10 atoms): 273 s on 32 vCPUs (AMD EPYC).", "r²SCAN phonons and stiffness of the unstrained crystal, in VASP (20 atoms): 1,441 s on 32 vCPUs (AMD EPYC).", "r²SCAN phonons and stiffness of the strained crystal, in VASP (20 atoms): 2,737 s on 32 vCPUs (AMD EPYC).", "PBEsol relaxation of the crystal, in VASP (10 atoms): 180 s on 32 vCPUs (AMD EPYC).", "PBEsol relaxations along the path, in VASP, 2 runs (10 atoms): 778 to 1,337 s each on 32 vCPUs (AMD EPYC).", "RPBE relaxation of the crystal, in VASP (10 atoms): 203 s on 32 vCPUs (AMD EPYC).", "RPBE relaxations along the path, in VASP, 2 runs (10 atoms): 334 to 1,389 s each on 32 vCPUs (AMD EPYC)."]}